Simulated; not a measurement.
{"material": "I4/mcm Hf₂Si(101) on Pna2₁ MgGeN₂(100)", "family": "metals on semiconductors and insulators", "design": {"substrate": "MgGeN2", "film": "Hf2Si", "fit": 1}, "method": "One abrupt interface between two stoichiometric slabs in vacuum, at 0 K, with the film strained to the substrate. Indices are on the axes of each space group's standard setting. Each crystal was relaxed beforehand in r²SCAN+rVV10 in VASP. The learned potential PET-MAD ranked its faces and endings, and with D3 chose the arrangement, and but for magnetic metals and some other magnets set the film's thinning and inner displacements and each slab's far face, which DFT holds as they are. r²SCAN+rVV10 in our DFT code (PAW, 480 eV, dipole correction) relaxed up to 6 Å on each side of the interface, and the same atoms of each slab alone, for up to three pairs of endings. The values are those of the pair with the highest work of separation less the cost of its two cuts, which is the potential's less what the bare slabs gain in DFT. Band edges are those of the unstrained bulk crystals in HSE06, plus any spin–orbit shift from r²SCAN in VASP, lined up by the atoms' potentials in each slab's middle, and followed to the interface along any field there.", "check_against_measurements": {"summary": "The barriers were compared with published measurements on 249 pairs, whatever face was measured and with a pair's two barriers related by its measured gap, and were 0.45 eV off for electrons and 0.53 for holes (root mean square), with the largest misses on wide gaps. Their differences between two substrates under one metal beat predicting none, though for electrons only narrowly without the gaps of over 5 eV, but those between two metals on one substrate didn't: they were 0.44 eV off against 0.38, though 70% of those measured at 0.2 eV or more had the right sign. The works were compared with those of 62 pairs, mostly from liquid drops on ceramics or glass and then raised by 28% (the median by which the solid metals' calculated surface energies exceed their liquids' measured surface tensions), and were 0.76 J/m² too high on average, most of all on nitrides, SiC and diamond, and their differences were worse than predicting none (1.04 against 0.54 J/m²). The dipole is unchecked. Where two metals' barriers were calculated to differ by 0.65 eV or more, the measured difference was typically a third of that, so a ranking of metals is the calculation's, and may not hold in real contacts. The 25 electron barriers that were calculated at 0.6 eV or less, with 1.5 eV or more for holes, were 0.5 eV too low on average. About a fifth of the library was added after this comparison: most of its magnets, ordered alloys and semimetals, every crystal of over 24 atoms, and those with Pr, Nd or a noble gas. Eleven electron barriers with those metals, seven of them Cr's, were then 0.77 eV off, or 0.43 without Cr on BN, which was 2.2 eV too low. Three more were stopped unfinished.", "properties": {"electron barrier": {"bar": "missed, with an error in a change of substrate of 0.63 eV, against a bar of 0.40 and 1.31 for predicting no change", "least_change_taken_as_resolved": "0.65 eV"}, "hole barrier": {"bar": "missed, with an error in a change of substrate of 0.80 eV, against a bar of 0.40 and 1.71 for predicting no change", "least_change_taken_as_resolved": "0.8 eV"}}, "failed": {"a barrier's change between two metals on one substrate": "an error of 0.44 eV, against a bar of 0.40 and 0.38 for predicting no change", "work of separation": "an error in a change of 1.04 J/m², against a bar of 0.45 and 0.54 for predicting no change"}}, "known_limit": "Against measurements of liquid metals on crystals with a gap, this method's works of separation did worse than predicting no change. They are those of ideal, clean faces, and can be many times the measured ones, above all on diamond, SiC and nitrides.", "warnings": ["Nothing tests how far the two crystals would react in time, or whether this interface could be grown. Other faces, endings or oxygen contents can give very different values."], "substrate": {"formula": "MgGeN2", "space_group": "Pna2_1", "lattice_lengths_A": [5.491, 6.593, 5.162], "face": "(100)", "cells_in_the_ending": 1, "outer_planes_before_relaxing": "MgGeN₂, MgGeN₂ at 1.0 Å, MgGeN₂ at 2.9 Å", "on_the_relaxed_bare_face": "each element's outermost atom lies at a depth of 0.0 Å for N, 0.1 Å for Mg and 0.5 Å for Ge", "hse06_gap_eV": 4.17, "r2scan_rvv10_gap_without_spin_orbit_coupling_eV": 3.33, "spin_orbit_coupling_included": true, "bare_ionisation_energy_eV": 6.41, "bare_electron_affinity_eV": 2.24}, "film": {"formula": "Hf2Si", "space_group": "I4/mcm", "lattice_lengths_A": [6.538, 6.538, 5.157], "face": "(101)", "cells_in_the_ending": 1, "outer_planes_before_relaxing": "Hf, Si at 0.4 Å, Hf at 0.8 Å, Hf at 2.0 Å", "on_the_relaxed_bare_face": "each element's outermost atom lies at a depth of 0.0 Å for Hf and 0.1 Å for Si", "note": "The lattice lengths are the unstrained crystal's, and the bare levels the strained film's.", "bare_work_function_eV": 3.48}, "fit": "4 cells of Hf₂Si(101) on 3 of MgGeN₂(100), with [1-1-1] along [001], in 102.1 Å² and 240 atoms; the film is strained by −2.2% and −4.1% in the plane and +1.8% along its normal", "values": {"electron_barrier_eV": 1.63, "hole_barrier_eV": 2.54, "work_of_separation_J_per_m2": 2.6, "shortest_distance_across_A": 1.91, "interface_dipole_eV": -0.39}, "standard_errors": {}, "definitions": {"electron_barrier_eV": "The substrate's conduction edge less the Fermi level.", "hole_barrier_eV": "The Fermi level less the substrate's valence edge.", "work_of_separation_J_per_m2": "The energy to part the interface into two relaxed slabs, with the film still strained.", "shortest_distance_across_A": "The shortest distance between an atom of the substrate and one of the film.", "interface_dipole_eV": "How far joining raises the film's levels against the substrate's, from where a common vacuum level puts them."}, "search": ["the learned potential PET-MAD, with D3's dispersion, relaxed 32 placings, and has a work of separation of 2.70 J/m² for this one", "MgGeN₂ ends, before relaxing and in one cell of its face, in MgGeN₂, MgGeN₂ at 1.0 Å, MgGeN₂ at 2.9 Å", "Hf₂Si ends, before relaxing and in one cell of its face, in Hf, Si at 0.4 Å, Hf at 0.8 Å, Hf at 2.0 Å"], "other_endings": [], "bonding": "shortest distance across 1.91 Å (Si–N, the film's atom first); contacts within 1.17 times their covalent radii and 0.7 Å of both atoms' shortest: Si–N 1.0 per nm² at 1.91 Å, Hf–N 4.9 per nm² at 2.05–2.26 Å, Hf–Ge 4.9 per nm² at 2.59–3.25 Å, Si–Mg 2.0 per nm² at 2.67–2.76 Å, Hf–Mg 2.0 per nm² at 3.08–3.67 Å", "structure": {"cell_A": [[5.162, 0.0, 0.0], [0.0, 19.779, 0.0], [0.0, 0.0, 44.8]], "symbols": "N Mg Ge N N Ge Mg N N Mg Ge N N Ge Mg N N Mg Ge N N Ge Mg N N Mg Ge N N Ge Mg N N Mg Ge N N Ge Mg N N Mg Ge N N Ge Mg N N Mg Ge N N Ge Mg N N Mg Ge N N Ge Mg N N Mg Ge N N Ge Mg N N Mg Ge N N Ge Mg N N Mg Ge N N Ge Mg N N Mg Ge N N Ge Mg N N Mg Ge N N Ge Mg N N Mg Ge N N Ge Mg N N Mg Ge N N Ge Mg N N Mg Ge N N Ge Mg N N Mg Ge N N Ge Mg N N Mg Ge N N Ge Mg N N Mg Ge N N Ge Mg N N Mg Ge N N Ge Mg N N Mg Ge N N Ge Mg N Hf Si Hf Hf Si Hf Hf Si Hf Hf Si Hf Hf Si Hf Hf Si Hf Hf Si Hf Hf Si Hf Hf Si Hf Hf Si Hf Hf Si Hf Hf Si Hf Hf Si Hf Hf Si Hf Hf Si Hf Hf Si Hf Hf Si Hf Hf Si Hf Hf Si Hf Hf Si Hf Hf Si Hf Hf Si Hf Hf Si Hf Hf Si Hf", "substrate_atoms": 168, "positions_from_the_learned_potential_A": [[0.49, 5.69, 7.19], [2.48, 5.78, 7.28], [2.42, 2.52, 7.71], [0.69, 2.59, 7.48], [3.29, 4.04, 8.04], [0.02, 4.23, 8.07], [5.16, 0.78, 8.13], [3.08, 0.94, 8.27], [0.47, 4.23, 9.94], [2.58, 4.14, 10.07], [2.53, 0.81, 10.11], [0.69, 0.7, 10.15], [3.28, 5.89, 10.82], [5.14, 5.75, 10.88], [5.16, 2.48, 10.93], [3.06, 2.35, 11.02], [0.49, 5.65, 12.68], [2.58, 5.78, 12.76], [2.54, 2.47, 12.82], [0.68, 2.59, 12.9], [3.26, 4.0, 13.56], [5.12, 4.13, 13.63], [5.16, 0.81, 13.69], [3.07, 0.95, 13.78], [0.49, 4.24, 15.42], [2.58, 4.11, 15.5], [2.54, 0.83, 15.57], [0.68, 0.71, 15.64], [3.26, 5.89, 16.3], [5.12, 5.76, 16.38], [5.16, 2.48, 16.44], [3.07, 2.35, 16.52], [0.49, 5.65, 18.17], [2.58, 5.78, 18.25], [2.54, 2.47, 18.31], [0.68, 2.59, 18.39], [3.26, 4.0, 19.05], [5.12, 4.13, 19.12], [5.16, 0.81, 19.18], [3.07, 0.95, 19.27], [0.46, 4.25, 20.9], [2.54, 4.12, 20.96], [2.55, 0.82, 21.03], [0.71, 0.73, 21.08], [3.2, 5.87, 21.84], [5.06, 5.73, 21.86], [5.14, 2.49, 21.86], [3.06, 2.36, 21.95], [0.35, 5.58, 23.65], [2.47, 5.61, 23.81], [2.48, 2.42, 23.69], [0.65, 2.58, 23.76], [3.21, 3.8, 24.71], [5.15, 4.08, 24.76], [0.05, 0.82, 24.6], [3.09, 1.01, 24.81], [0.49, 12.28, 7.19], [2.48, 12.37, 7.28], [2.42, 9.12, 7.71], [0.69, 9.18, 7.48], [3.29, 10.63, 8.04], [0.02, 10.82, 8.07], [5.16, 7.37, 8.13], [3.08, 7.53, 8.27], [0.47, 10.82, 9.94], [2.58, 10.74, 10.07], [2.53, 7.4, 10.11], [0.69, 7.29, 10.15], [3.28, 12.49, 10.82], [5.14, 12.34, 10.88], [5.16, 9.07, 10.93], [3.06, 8.94, 11.02], [0.49, 12.24, 12.68], [2.58, 12.37, 12.76], [2.54, 9.06, 12.82], [0.68, 9.18, 12.9], [3.26, 10.6, 13.56], [5.12, 10.72, 13.63], [5.16, 7.41, 13.69], [3.07, 7.54, 13.78], [0.49, 10.84, 15.42], [2.58, 10.7, 15.5], [2.54, 7.42, 15.57], [0.68, 7.3, 15.64], [3.26, 12.48, 16.3], [5.12, 12.36, 16.38], [5.16, 9.08, 16.44], [3.07, 8.94, 16.52], [0.49, 12.24, 18.17], [2.58, 12.37, 18.25], [2.54, 9.06, 18.31], [0.68, 9.18, 18.39], [3.26, 10.6, 19.05], [5.12, 10.72, 19.12], [5.16, 7.41, 19.18], [3.07, 7.54, 19.27], [0.46, 10.85, 20.93], [2.57, 10.73, 21.01], [2.49, 7.4, 21.06], [0.64, 7.27, 21.13], [3.28, 12.5, 21.86], [5.13, 12.37, 21.92], [5.09, 9.07, 21.86], [2.99, 8.94, 22.02], [0.48, 12.24, 23.76], [2.62, 12.41, 23.86], [2.39, 8.98, 23.78], [0.53, 9.1, 23.81], [3.17, 10.5, 24.58], [5.1, 10.61, 24.67], [4.89, 7.33, 24.56], [2.78, 7.46, 24.76], [0.49, 18.88, 7.19], [2.48, 18.96, 7.28], [2.42, 15.71, 7.71], [0.69, 15.78, 7.48], [3.29, 17.23, 8.04], [0.02, 17.42, 8.07], [5.16, 13.96, 8.13], [3.08, 14.12, 8.27], [0.47, 17.42, 9.94], [2.58, 17.33, 10.07], [2.53, 14.0, 10.11], [0.69, 13.89, 10.15], [3.28, 19.08, 10.82], [5.14, 18.94, 10.88], [5.16, 15.67, 10.93], [3.06, 15.53, 11.02], [0.49, 18.83, 12.68], [2.58, 18.97, 12.76], [2.54, 15.65, 12.82], [0.68, 15.78, 12.9], [3.26, 17.19, 13.56], [5.12, 17.31, 13.63], [5.16, 14.0, 13.69], [3.07, 14.13, 13.78], [0.49, 17.43, 15.42], [2.58, 17.3, 15.5], [2.54, 14.02, 15.57], [0.68, 13.89, 15.64], [3.26, 19.07, 16.3], [5.12, 18.95, 16.38], [5.16, 15.67, 16.44], [3.07, 15.54, 16.52], [0.49, 18.83, 18.17], [2.58, 18.97, 18.25], [2.54, 15.65, 18.31], [0.68, 15.78, 18.39], [3.26, 17.19, 19.05], [5.12, 17.31, 19.12], [5.16, 14.0, 19.18], [3.07, 14.13, 19.27], [0.52, 17.44, 20.89], [2.62, 17.31, 21.0], [2.58, 14.03, 21.08], [0.72, 13.89, 21.16], [3.32, 19.09, 21.8], [0.01, 18.98, 21.8], [0.08, 15.69, 21.91], [3.16, 15.56, 22.02], [0.64, 18.93, 23.55], [2.74, 19.01, 23.79], [2.71, 15.7, 23.83], [0.86, 15.85, 23.83], [3.52, 17.22, 24.63], [0.29, 17.45, 24.56], [0.13, 14.14, 24.76], [3.17, 14.23, 24.86], [3.36, 0.6, 37.61], [2.05, 16.16, 37.51], [0.76, 18.43, 36.91], [3.42, 17.86, 35.71], [2.05, 0.36, 35.25], [0.75, 15.96, 34.96], [0.71, 18.44, 33.6], [3.3, 19.2, 33.25], [3.19, 16.53, 32.85], [0.72, 15.95, 31.54], [4.48, 18.23, 31.17], [1.9, 18.97, 30.79], [3.07, 16.5, 29.51], [0.49, 17.23, 29.11], [4.3, 19.54, 28.75], [1.75, 18.91, 27.39], [1.62, 16.22, 27.18], [4.13, 17.0, 26.76], [2.07, 5.55, 37.61], [0.76, 1.32, 37.51], [4.63, 3.6, 36.91], [2.13, 3.02, 35.71], [0.76, 5.31, 35.25], [4.62, 1.12, 34.96], [4.58, 3.61, 33.6], [2.01, 4.37, 33.25], [1.9, 1.7, 32.85], [4.62, 1.12, 31.53], [3.25, 3.4, 31.17], [0.68, 4.14, 30.8], [1.93, 1.7, 29.44], [4.5, 2.44, 29.06], [3.21, 4.79, 28.78], [0.72, 4.18, 27.5], [0.59, 1.53, 27.14], [3.22, 2.37, 26.42], [0.78, 10.49, 37.61], [4.63, 6.27, 37.51], [3.34, 8.54, 36.91], [0.84, 7.97, 35.71], [4.63, 10.25, 35.25], [3.33, 6.07, 34.96], [3.29, 8.55, 33.6], [0.72, 9.32, 33.25], [0.61, 6.64, 32.85], [3.36, 6.07, 31.58], [2.0, 8.38, 31.19], [4.58, 9.12, 30.85], [0.74, 6.66, 29.54], [3.32, 7.43, 29.18], [1.95, 9.74, 28.74], [4.66, 9.13, 27.58], [4.72, 6.49, 27.15], [2.17, 7.28, 26.71], [4.65, 15.44, 37.61], [3.34, 11.21, 37.51], [2.05, 13.49, 36.91], [4.71, 12.91, 35.71], [3.34, 15.2, 35.25], [2.04, 11.01, 34.96], [2.0, 13.5, 33.6], [4.59, 14.26, 33.25], [4.48, 11.59, 32.85], [2.04, 11.04, 31.57], [0.63, 13.29, 31.14], [3.2, 14.05, 30.88], [4.44, 11.58, 29.51], [1.89, 12.41, 29.14], [0.28, 14.54, 28.66], [2.98, 13.85, 26.89], [2.99, 11.0, 26.39], [0.49, 11.96, 26.93]], "relaxed_positions_A": [[0.49, 5.69, 7.19], [2.48, 5.78, 7.28], [2.42, 2.52, 7.71], [0.69, 2.59, 7.48], [3.29, 4.04, 8.04], [0.02, 4.23, 8.07], [5.16, 0.78, 8.13], [3.08, 0.94, 8.27], [0.47, 4.23, 9.94], [2.58, 4.14, 10.07], [2.53, 0.81, 10.11], [0.69, 0.7, 10.15], [3.28, 5.89, 10.82], [5.14, 5.75, 10.88], [5.16, 2.48, 10.93], [3.06, 2.35, 11.02], [0.49, 5.65, 12.68], [2.58, 5.78, 12.76], [2.54, 2.47, 12.82], [0.68, 2.59, 12.9], [3.26, 4.0, 13.56], [5.12, 4.13, 13.63], [5.16, 0.81, 13.69], [3.07, 0.95, 13.78], [0.49, 4.24, 15.42], [2.58, 4.11, 15.5], [2.54, 0.83, 15.57], [0.68, 0.71, 15.64], [3.26, 5.89, 16.3], [5.12, 5.76, 16.38], [5.16, 2.48, 16.44], [3.07, 2.35, 16.52], [0.49, 5.65, 18.17], [2.58, 5.78, 18.25], [2.54, 2.47, 18.31], [0.68, 2.59, 18.39], [3.26, 4.0, 19.05], [5.12, 4.13, 19.12], [5.16, 0.81, 19.18], [3.07, 0.95, 19.27], [0.47, 4.25, 20.89], [2.54, 4.12, 20.97], [2.55, 0.83, 21.04], [0.71, 0.74, 21.07], [3.2, 5.87, 21.83], [5.06, 5.74, 21.86], [5.14, 2.5, 21.88], [3.07, 2.37, 21.96], [0.37, 5.58, 23.64], [2.48, 5.62, 23.81], [2.48, 2.42, 23.71], [0.65, 2.58, 23.78], [3.21, 3.82, 24.71], [5.16, 4.09, 24.77], [0.04, 0.82, 24.63], [3.08, 1.0, 24.83], [0.49, 12.28, 7.19], [2.48, 12.37, 7.28], [2.42, 9.12, 7.71], [0.69, 9.18, 7.48], [3.29, 10.63, 8.04], [0.02, 10.82, 8.07], [5.16, 7.37, 8.13], [3.08, 7.53, 8.27], [0.47, 10.82, 9.94], [2.58, 10.74, 10.07], [2.53, 7.4, 10.11], [0.69, 7.29, 10.15], [3.28, 12.49, 10.82], [5.14, 12.34, 10.88], [5.16, 9.07, 10.93], [3.06, 8.94, 11.02], [0.49, 12.24, 12.68], [2.58, 12.37, 12.76], [2.54, 9.06, 12.82], [0.68, 9.18, 12.9], [3.26, 10.6, 13.56], [5.12, 10.72, 13.63], [5.16, 7.41, 13.69], [3.07, 7.54, 13.78], [0.49, 10.84, 15.42], [2.58, 10.7, 15.5], [2.54, 7.42, 15.57], [0.68, 7.3, 15.64], [3.26, 12.48, 16.3], [5.12, 12.36, 16.38], [5.16, 9.08, 16.44], [3.07, 8.94, 16.52], [0.49, 12.24, 18.17], [2.58, 12.37, 18.25], [2.54, 9.06, 18.31], [0.68, 9.18, 18.39], [3.26, 10.6, 19.05], [5.12, 10.72, 19.12], [5.16, 7.41, 19.18], [3.07, 7.54, 19.27], [0.47, 10.86, 20.93], [2.56, 10.73, 21.01], [2.49, 7.4, 21.06], [0.63, 7.28, 21.12], [3.27, 12.5, 21.87], [5.13, 12.38, 21.94], [5.08, 9.07, 21.86], [2.99, 8.94, 22.01], [0.47, 12.24, 23.78], [2.61, 12.4, 23.87], [2.38, 8.99, 23.78], [0.53, 9.08, 23.8], [3.16, 10.5, 24.59], [5.1, 10.58, 24.69], [4.89, 7.32, 24.57], [2.79, 7.47, 24.75], [0.49, 18.88, 7.19], [2.48, 18.96, 7.28], [2.42, 15.71, 7.71], [0.69, 15.78, 7.48], [3.29, 17.23, 8.04], [0.02, 17.42, 8.07], [5.16, 13.96, 8.13], [3.08, 14.12, 8.27], [0.47, 17.42, 9.94], [2.58, 17.33, 10.07], [2.53, 14.0, 10.11], [0.69, 13.89, 10.15], [3.28, 19.08, 10.82], [5.14, 18.94, 10.88], [5.16, 15.67, 10.93], [3.06, 15.53, 11.02], [0.49, 18.83, 12.68], [2.58, 18.97, 12.76], [2.54, 15.65, 12.82], [0.68, 15.78, 12.9], [3.26, 17.19, 13.56], [5.12, 17.31, 13.63], [5.16, 14.0, 13.69], [3.07, 14.13, 13.78], [0.49, 17.43, 15.42], [2.58, 17.3, 15.5], [2.54, 14.02, 15.57], [0.68, 13.89, 15.64], [3.26, 19.07, 16.3], [5.12, 18.95, 16.38], [5.16, 15.67, 16.44], [3.07, 15.54, 16.52], [0.49, 18.83, 18.17], [2.58, 18.97, 18.25], [2.54, 15.65, 18.31], [0.68, 15.78, 18.39], [3.26, 17.19, 19.05], [5.12, 17.31, 19.12], [5.16, 14.0, 19.18], [3.07, 14.13, 19.27], [0.53, 17.45, 20.89], [2.62, 17.31, 21.01], [2.58, 14.04, 21.09], [0.71, 13.9, 21.17], [3.32, 19.1, 21.8], [0.01, 18.99, 21.79], [0.08, 15.71, 21.94], [3.16, 15.57, 22.04], [0.65, 18.96, 23.53], [2.74, 19.02, 23.79], [2.71, 15.72, 23.86], [0.86, 15.88, 23.85], [3.53, 17.24, 24.64], [0.3, 17.5, 24.59], [0.13, 14.16, 24.76], [3.15, 14.21, 24.87], [3.37, 0.57, 37.63], [2.06, 16.13, 37.53], [0.77, 18.4, 36.93], [3.43, 17.83, 35.72], [2.06, 0.33, 35.27], [0.76, 15.93, 34.98], [0.72, 18.41, 33.62], [3.3, 19.18, 33.27], [3.2, 16.51, 32.87], [0.73, 15.91, 31.56], [4.5, 18.19, 31.19], [1.91, 18.94, 30.82], [3.12, 16.45, 29.54], [0.54, 17.19, 29.13], [4.31, 19.48, 28.75], [1.73, 18.84, 27.31], [1.63, 16.18, 27.22], [4.18, 17.01, 26.79], [2.08, 5.52, 37.63], [0.77, 1.3, 37.53], [4.64, 3.57, 36.93], [2.14, 2.99, 35.72], [0.77, 5.28, 35.27], [4.63, 1.09, 34.98], [4.59, 3.58, 33.62], [2.01, 4.34, 33.27], [1.91, 1.67, 32.87], [4.62, 1.08, 31.53], [3.26, 3.36, 31.19], [0.69, 4.1, 30.82], [1.95, 1.66, 29.45], [4.52, 2.4, 29.07], [3.21, 4.75, 28.81], [0.71, 4.12, 27.49], [0.58, 1.47, 27.16], [3.23, 2.39, 26.43], [0.79, 10.46, 37.63], [4.64, 6.24, 37.53], [3.35, 8.52, 36.93], [0.85, 7.94, 35.72], [4.64, 10.22, 35.27], [3.34, 6.04, 34.98], [3.3, 8.52, 33.62], [0.72, 9.29, 33.27], [0.62, 6.62, 32.87], [3.37, 6.04, 31.58], [2.02, 8.35, 31.21], [4.6, 9.08, 30.85], [0.78, 6.63, 29.54], [3.36, 7.4, 29.17], [1.99, 9.7, 28.76], [4.7, 9.12, 27.56], [4.71, 6.45, 27.18], [2.19, 7.31, 26.7], [4.66, 15.41, 37.63], [3.35, 11.18, 37.53], [2.06, 13.46, 36.93], [4.72, 12.88, 35.72], [3.35, 15.17, 35.27], [2.05, 10.98, 34.98], [2.01, 13.47, 33.62], [4.59, 14.23, 33.27], [4.49, 11.56, 32.87], [2.05, 11.0, 31.58], [0.65, 13.26, 31.16], [3.22, 14.01, 30.91], [4.47, 11.55, 29.52], [1.91, 12.39, 29.14], [0.29, 14.5, 28.69], [2.98, 13.84, 26.91], [2.98, 11.0, 26.42], [0.49, 11.98, 26.9]], "largest_force_eV_per_A": 0.077}, "run_times": ["structure search with the learned potential PET-MAD and D3 (240 atoms): 552 s on 16 vCPUs (AMD EPYC).", "r²SCAN+rVV10 potentials and edges of a bulk crystal in our DFT code (16 atoms): 9 s on 16 vCPUs (AMD EPYC).", "HSE06 band edges of a bulk crystal in our DFT code (16 atoms): 14 s on 16 vCPUs (AMD EPYC).", "r²SCAN+rVV10 relaxation of a slab in our DFT code, 3 runs (72 to 240 atoms): 186 to 1,451 s each on 16 vCPUs (AMD EPYC).", "r²SCAN+rVV10 single point of a slab in our DFT code (240 atoms): 618 s on 60 vCPUs (Intel Xeon).", "r²SCAN+rVV10 single point of a slab in our DFT code, 2 runs (72 to 168 atoms): 54 to 184 s each on 16 vCPUs (AMD EPYC, Intel Xeon)."]}